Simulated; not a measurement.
{"material": "amorphous Al₃₉Si₃₉La₂₂ oxynitride with 34% N", "family": "silicate, aluminate and oxynitride glasses", "design": {"Al": 39, "Mg": 0, "Sr": 0, "La": 22, "Y": 0, "Sc": 0, "Ta": 0, "Ti": 0, "nitrogen": 34}, "nominal_atomic_percent": {"Al": 15.93, "Si": 15.93, "La": 8.98, "O": 39.05, "N": 20.11}, "method": "One small cell of this glass, which a learned potential quenched from the melt. r²SCAN in the DFT code relaxed the atoms without spin, in a cell whose volume the potential had set, and HSE06 was run on the result. A gap lies between a cell's highest filled and lowest empty levels at Γ, so tail and defect states count. The formation energy is from the elements' crystals and O₂ and N₂ molecules, with no correction. The quench is many orders of magnitude faster than any real melt's, and the glass has no hydrogen or pores, so a deposited film may be denser or lighter. This composition may crystallise, unmix or lose nitrogen when it is really melted.", "check_against_measurements": "None of these values has been checked against measurements.", "atoms_in_the_cell": {"Al": 13, "La": 8, "N": 17, "O": 32, "Si": 13}, "shows_crystalline_order": false, "formation_energy_ev_per_atom": -2.511, "r2scan_gap_ev": 3.283, "hse06_gap_ev": 4.247, "relaxation": {"converged": true, "steps": 7, "energy_change_ev": -0.128, "largest_force_left_ev_per_angstrom": 0.056}, "structure_from_the_learned_potential": {"cubic_cell_side_angstrom": 10.299, "positions_angstrom": {"Al": [[3.877, 3.354, 3.176], [5.327, 0.541, 2.578], [0.368, 5.306, 4.378], [6.873, 3.585, 2.538], [2.496, 7.671, 9.788], [5.307, 6.976, 5.899], [8.936, 1.78, 9.865], [9.37, 7.022, 1.962], [9.348, 2.125, 6.987], [3.468, 8.372, 4.171], [1.177, 0.461, 8.938], [3.017, 0.84, 4.43], [1.351, 9.276, 6.026]], "La": [[9.119, 6.492, 7.289], [1.191, 10.258, 1.773], [6.347, 1.919, 5.377], [5.041, 5.809, 8.975], [5.511, 6.636, 2.124], [8.885, 9.509, 4.284], [5.076, 2.044, 9.898], [1.606, 3.679, 9.685]], "N": [[5.458, 2.386, 2.665], [5.609, 10.072, 8.938], [1.228, 5.572, 6.064], [6.743, 4.611, 1.009], [9.524, 0.767, 8.245], [5.447, 3.448, 7.385], [2.815, 1.562, 8.942], [9.304, 8.899, 1.883], [2.667, 3.272, 6.81], [0.518, 3.452, 4.685], [0.545, 6.213, 2.845], [7.311, 10.135, 6.499], [7.545, 5.113, 8.645], [4.323, 7.737, 10.264], [9.904, 8.796, 6.449], [4.079, 5.734, 6.552], [2.634, 8.004, 5.783]], "O": [[10.044, 1.177, 3.016], [6.986, 10.143, 2.868], [4.448, 3.599, 4.848], [9.241, 3.583, 10.266], [9.243, 1.41, 5.367], [7.969, 3.199, 6.644], [4.646, 0.028, 1.041], [1.94, 6.331, 0.557], [0.487, 1.469, 0.041], [6.652, 8.653, 0.836], [5.001, 7.463, 4.262], [1.642, 0.433, 7.052], [9.051, 5.544, 5.01], [3.792, 4.142, 9.877], [1.589, 9.209, 9.78], [4.235, 10.013, 3.752], [2.267, 6.763, 8.265], [8.95, 6.18, 0.47], [7.018, 6.527, 5.803], [3.204, 4.98, 2.566], [7.933, 7.035, 3.209], [3.868, 1.107, 6.016], [8.229, 2.96, 3.523], [2.752, 1.993, 3.157], [0.204, 3.381, 7.483], [7.993, 0.734, 0.623], [7.337, 2.411, 9.003], [5.506, 7.998, 7.281], [1.652, 9.994, 4.388], [7.952, 8.576, 8.3], [2.88, 7.644, 2.656], [6.563, 4.929, 3.745]], "Si": [[9.67, 2.358, 4.046], [1.179, 3.864, 6.227], [2.527, 6.562, 6.642], [6.432, 9.262, 7.732], [5.24, 9.161, 10.289], [8.115, 4.831, 0.015], [2.885, 1.58, 7.268], [8.805, 9.736, 7.401], [7.846, 9.671, 1.446], [7.06, 3.63, 7.936], [4.182, 4.039, 6.389], [7.626, 5.95, 4.406], [2.115, 6.239, 2.185]]}}, "structure_relaxed_by_dft": {"cubic_cell_side_angstrom": 10.299, "positions_angstrom": {"Al": [[3.853, 3.356, 3.166], [5.341, 0.558, 2.576], [0.36, 5.318, 4.396], [6.877, 3.615, 2.539], [2.506, 7.676, 9.799], [5.301, 7.008, 5.893], [8.919, 1.78, 9.873], [9.382, 7.018, 1.932], [9.345, 2.101, 6.982], [3.438, 8.406, 4.185], [1.157, 0.462, 8.936], [3.024, 0.846, 4.417], [1.365, 9.267, 6.027]], "La": [[9.071, 6.5, 7.33], [1.183, 10.28, 1.76], [6.34, 1.929, 5.38], [5.014, 5.814, 8.949], [5.5, 6.661, 2.115], [8.851, 9.485, 4.29], [5.089, 2.036, 9.908], [1.65, 3.691, 9.649]], "N": [[5.452, 2.409, 2.636], [5.632, 10.069, 8.949], [1.229, 5.572, 6.081], [6.773, 4.676, 1.039], [9.509, 0.753, 8.245], [5.456, 3.434, 7.353], [2.779, 1.574, 8.94], [9.313, 8.898, 1.875], [2.674, 3.273, 6.812], [0.518, 3.464, 4.673], [0.534, 6.219, 2.856], [7.289, 10.152, 6.51], [7.52, 5.096, 8.654], [4.329, 7.74, 10.283], [9.9, 8.802, 6.428], [4.085, 5.727, 6.529], [2.673, 8.012, 5.836]], "O": [[10.052, 1.161, 3.032], [6.995, 10.156, 2.853], [4.432, 3.563, 4.839], [9.222, 3.572, 10.27], [9.237, 1.409, 5.355], [7.964, 3.174, 6.65], [4.662, 0.03, 1.05], [1.934, 6.361, 0.582], [0.471, 1.451, 0.05], [6.662, 8.631, 0.831], [4.991, 7.503, 4.259], [1.621, 0.442, 7.038], [9.047, 5.535, 5.05], [3.818, 4.127, 9.886], [1.578, 9.202, 9.763], [4.265, 10.043, 3.762], [2.327, 6.716, 8.294], [9.001, 6.186, 0.415], [7.031, 6.601, 5.771], [3.182, 4.991, 2.589], [7.956, 6.989, 3.187], [3.848, 1.086, 6.016], [8.261, 2.977, 3.488], [2.729, 1.995, 3.153], [0.208, 3.35, 7.457], [7.968, 0.726, 0.606], [7.307, 2.397, 9.005], [5.512, 7.971, 7.321], [1.718, 9.935, 4.372], [7.957, 8.564, 8.288], [2.874, 7.656, 2.669], [6.555, 4.915, 3.801]], "Si": [[9.669, 2.357, 4.044], [1.187, 3.856, 6.216], [2.539, 6.554, 6.659], [6.425, 9.253, 7.737], [5.244, 9.161, 0.0], [8.129, 4.844, 0.02], [2.864, 1.57, 7.263], [8.798, 9.73, 7.389], [7.852, 9.663, 1.434], [7.055, 3.61, 7.941], [4.183, 4.032, 6.371], [7.634, 5.942, 4.41], [2.106, 6.257, 2.204]]}}, "run_times": ["a learned potential's quench at 7 K/ps in LAMMPS, 4 melts to a run, 4 runs (397 to 399 atoms): 3,567 to 5,921 s each on 4 vCPUs (AMD EPYC).", "a learned potential's quench of 6 small cells in LAMMPS (81 atoms): 324 s on 4 vCPUs (AMD EPYC).", "r²SCAN relaxation, 6 runs (81 to 83 atoms): 23 to 82 s each on 16 vCPUs (AMD EPYC, Intel Xeon).", "r²SCAN single point, 6 runs (81 to 83 atoms): 6 to 13 s each on 16 vCPUs (AMD EPYC, Intel Xeon).", "HSE06 single point, 6 runs (81 to 83 atoms): 14 to 27 s each on 16 vCPUs (AMD EPYC)."]}